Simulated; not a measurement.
{"material": "amorphous Si₄₉Al₃₉Mg₁₂ oxide", "family": "silicate, aluminate and oxynitride glasses", "design": {"Al": 39, "Mg": 12, "Sr": 0, "La": 0, "Y": 0, "Sc": 0, "Ta": 0, "Ti": 0, "nitrogen": 0}, "nominal_atomic_percent": {"Si": 18.25, "Al": 14.53, "Mg": 4.47, "O": 62.76}, "method": "One small cell of this glass, which a learned potential quenched from the melt. r²SCAN in the DFT code relaxed the atoms without spin, in a cell whose volume the potential had set, and HSE06 was run on the result. A gap lies between a cell's highest filled and lowest empty levels at Γ, so tail and defect states count. The formation energy is from the elements' crystals and O₂ and N₂ molecules, with no correction. The quench is many orders of magnitude faster than any real melt's, and the glass has no hydrogen or pores, so a deposited film may be denser or lighter. This composition may crystallise or unmix when it is really melted.", "check_against_measurements": "None of these values has been checked against measurements.", "atoms_in_the_cell": {"Al": 12, "Mg": 3, "O": 51, "Si": 15}, "shows_crystalline_order": false, "formation_energy_ev_per_atom": -2.965, "r2scan_gap_ev": 4.496, "hse06_gap_ev": 5.612, "relaxation": {"converged": true, "steps": 7, "energy_change_ev": -0.09, "largest_force_left_ev_per_angstrom": 0.025}, "structure_from_the_learned_potential": {"cubic_cell_side_angstrom": 10.297, "positions_angstrom": {"Al": [[1.718, 10.267, 0.646], [8.862, 10.213, 0.063], [5.608, 8.565, 2.837], [3.273, 3.906, 6.774], [8.521, 2.61, 5.744], [3.838, 2.853, 1.658], [1.793, 9.246, 5.751], [9.56, 5.701, 4.243], [6.653, 7.351, 5.857], [5.924, 7.13, 0.032], [9.965, 8.541, 2.445], [0.421, 4.755, 6.279]], "Mg": [[10.075, 0.24, 7.951], [6.946, 3.326, 3.188], [7.054, 8.742, 8.255]], "O": [[3.661, 4.905, 5.388], [0.278, 9.001, 6.66], [2.331, 6.382, 2.706], [9.892, 7.55, 8.572], [7.479, 7.055, 9.504], [4.617, 6.117, 10.092], [6.086, 10.13, 2.508], [9.869, 2.026, 1.818], [5.561, 8.733, 9.728], [6.164, 5.7, 5.858], [1.917, 0.661, 6.123], [0.522, 3.311, 9.999], [9.851, 1.711, 6.547], [1.626, 8.506, 4.21], [9.153, 8.429, 0.737], [6.585, 7.629, 4.087], [7.66, 0.935, 0.823], [1.628, 3.302, 6.278], [8.318, 2.08, 4.001], [5.837, 8.614, 6.705], [0.954, 4.97, 4.388], [3.92, 8.434, 2.786], [2.166, 1.722, 1.302], [4.435, 2.67, 6.941], [5.136, 0.596, 5.55], [0.276, 0.306, 10.018], [7.951, 5.193, 3.286], [5.708, 3.246, 4.775], [6.383, 7.202, 1.766], [0.608, 1.842, 4.171], [2.984, 9.615, 10.007], [9.464, 10.088, 3.056], [5.612, 2.411, 2.023], [0.97, 4.165, 2.019], [3.355, 4.878, 8.136], [3.371, 8.817, 6.256], [9.166, 4.222, 5.543], [10.179, 6.476, 5.949], [0.342, 4.916, 7.997], [9.668, 5.751, 0.081], [5.002, 0.837, 0.251], [4.58, 0.123, 8.048], [3.765, 3.708, 0.197], [3.232, 3.791, 3.016], [1.947, 5.608, 10.089], [8.117, 7.774, 6.692], [7.101, 2.123, 6.576], [1.403, 8.833, 1.79], [9.515, 7.144, 3.285], [5.472, 5.326, 3.366], [8.385, 9.975, 8.715]], "Si": [[0.99, 1.878, 5.75], [9.607, 1.362, 3.27], [9.705, 7.65, 6.948], [4.471, 9.949, 9.578], [6.77, 6.279, 3.092], [9.055, 7.17, 9.913], [6.167, 0.967, 1.387], [3.468, 5.073, 9.708], [2.396, 7.991, 2.908], [0.853, 2.791, 1.195], [5.6, 2.103, 6.033], [0.568, 4.91, 9.57], [4.639, 9.711, 6.587], [5.171, 4.834, 4.924], [1.988, 4.833, 3.117]]}}, "structure_relaxed_by_dft": {"cubic_cell_side_angstrom": 10.297, "positions_angstrom": {"Al": [[1.713, 10.267, 0.642], [8.843, 10.235, 0.047], [5.615, 8.572, 2.827], [3.285, 3.895, 6.781], [8.516, 2.599, 5.78], [3.832, 2.855, 1.655], [1.81, 9.261, 5.76], [9.583, 5.695, 4.21], [6.669, 7.338, 5.859], [5.897, 7.13, 0.025], [9.962, 8.538, 2.399], [0.404, 4.743, 6.293]], "Mg": [[10.089, 0.236, 7.95], [6.956, 3.31, 3.206], [7.057, 8.776, 8.254]], "O": [[3.696, 4.91, 5.414], [0.297, 8.997, 6.67], [2.371, 6.379, 2.709], [9.877, 7.528, 8.557], [7.456, 7.076, 9.484], [4.577, 6.133, 10.096], [6.112, 10.136, 2.508], [9.839, 2.098, 1.847], [5.565, 8.767, 9.79], [6.211, 5.682, 5.832], [1.928, 0.674, 6.169], [0.505, 3.313, 9.992], [9.864, 1.721, 6.569], [1.65, 8.518, 4.219], [9.133, 8.436, 0.713], [6.578, 7.62, 4.08], [7.63, 0.956, 0.785], [1.628, 3.315, 6.272], [8.319, 2.058, 4.025], [5.829, 8.575, 6.726], [0.96, 4.959, 4.357], [3.926, 8.458, 2.767], [2.136, 1.712, 1.31], [4.438, 2.653, 6.952], [5.155, 0.571, 5.568], [0.259, 0.306, 10.037], [7.96, 5.189, 3.275], [5.743, 3.233, 4.802], [6.374, 7.183, 1.767], [0.614, 1.796, 4.188], [2.961, 9.634, 9.959], [9.482, 10.102, 2.988], [5.613, 2.415, 2.038], [1.014, 4.195, 1.975], [3.328, 4.887, 8.129], [3.382, 8.818, 6.267], [9.166, 4.214, 5.514], [10.212, 6.47, 5.945], [0.295, 4.89, 8.006], [9.63, 5.752, 0.079], [4.944, 0.859, 0.292], [4.65, 0.113, 8.063], [3.711, 3.715, 0.203], [3.229, 3.763, 3.035], [1.91, 5.621, 10.071], [8.141, 7.791, 6.66], [7.104, 2.095, 6.616], [1.409, 8.818, 1.782], [9.547, 7.153, 3.273], [5.478, 5.295, 3.361], [8.39, 10.003, 8.698]], "Si": [[0.999, 1.88, 5.765], [9.613, 1.37, 3.274], [9.723, 7.644, 6.94], [4.466, 9.961, 9.598], [6.762, 6.263, 3.089], [9.033, 7.169, 9.893], [6.151, 0.981, 1.383], [3.423, 5.083, 9.703], [2.404, 7.99, 2.909], [0.84, 2.804, 1.188], [5.605, 2.082, 6.058], [0.536, 4.914, 9.576], [4.65, 9.696, 6.606], [5.189, 4.813, 4.926], [2.007, 4.831, 3.098]]}}, "run_times": ["a learned potential's quench at 7 K/ps in LAMMPS, 4 melts to a run, 4 runs (400 atoms): 3,449 to 3,938 s each on 4 vCPUs (AMD EPYC, Intel Xeon).", "a learned potential's quench of 6 small cells in LAMMPS (81 atoms): 231 s on 4 vCPUs (AMD EPYC).", "r²SCAN relaxation, 6 runs (81 to 83 atoms): 34 to 61 s each on 16 vCPUs (Intel Xeon).", "r²SCAN single point, 6 runs (81 to 83 atoms): 4 to 12 s each on 16 vCPUs (AMD EPYC, Intel Xeon).", "HSE06 single point, 6 runs (81 to 83 atoms): 19 to 43 s each on 16 vCPUs (Intel Xeon)."]}